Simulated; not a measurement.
{"formula": "Y2Ni3AuSn4", "space_group": "P-4m2", "property": "Bader charges", "method": {"name": "r²SCAN, with Bader's analysis of the density", "program": "our DFT code", "known_error": "In our tests on over 100 crystals, our DFT code's and VASP's mean charges of an element differed by 0.01 e in the median, and by about 0.3 e at most, in perchlorates, where our DFT code's match a calculation with all the electrons."}, "notes": ["Sites are numbered by element in the order of the structure's list, and are given only where an element's atoms differ by 0.05 e or more.", "A Bader charge is not an oxidation state: in a salt it's usually smaller, and in an alloy it also counts how the atoms share the space.", "Our own script averages the atoms' charges, and gives any maximum of the density on a bond between two like atoms of a non-metal or metalloid to those atoms.", "Electrons between the atoms, as in an electride, count as an atom's unless the density has a maximum there.", "The values leave out spin–orbit coupling."], "structure": {"cell": {"a": 4.384, "c": 10.398}, "sites": [["Y", "2g", 0, 0.5, 0.2486], ["Ni", "1a", 0, 0, 0], ["Ni", "2g", 0, 0.5, 0.622], ["Au", "1b", 0.5, 0.5, 0], ["Sn", "1c", 0.5, 0.5, 0.5], ["Sn", "1d", 0, 0, 0.5], ["Sn", "2g", 0, 0.5, 0.8562]], "relaxed_in": "r²SCAN", "starting_structure": "a guess, made by putting other elements into a known structure and scaling its cell"}, "values": {"mean_charges_e": {"Y": 1.72, "Ni": -0.65, "Au": -1.09, "Sn": -0.1}, "charges_of_unlike_sites_e": {"Ni1": -0.38, "Ni2": -0.78, "Sn1": -0.08, "Sn2": -0.08, "Sn3": -0.13}, "mean_basin_volumes_Å3": {"Y": 17.0, "Ni": 16.9, "Au": 24.3, "Sn": 22.7}}, "ground_state": {"method": "r²SCAN", "program": "our DFT code", "energy_above_hull_meV_per_atom": 94, "magnetic_order": "none"}, "run_times": {"this_property": ["Our DFT code, r²SCAN single point with Bader charges (10 atoms, 432 k-points): 76 s on 4 vCPUs (Intel Xeon)."]}}